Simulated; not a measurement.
{"formula": "Y4PdS2", "space_group": "Cmcm", "property": "magnetic ground state among collinear orders", "method": {"name": "r²SCAN", "program": "dft", "known_error": "On metals with no moment on V to Ni or in an f shell in our tests, it told rightly whether a magnet has a net moment or is an antiferromagnet in 4 of 7, gave moments to 7 of 18 that have no magnetic order, and made weak magnets' moments several times too large. Its competing phases and elements may have used any of our builds. Put on one zero, their energies agreed within 0.13 meV per atom in nine of ten, but about one magnetic run in fifty ended in another state."}, "notes": ["The moments are spins alone, and a site's is that within a sphere whose radius is about 0.4 of its atom's shortest bond.", "A label such as Y2 counts that element's sites, in the structure's order."], "caution": "Some of these results are doubtful; see the notes after them.", "values": {"magnetic_order": "ferromagnetic", "kind_of_order_is_decided_in_this_method": false, "net_moment_μB_per_formula_unit": 0.43, "magnetisation_T": 0.03, "site_moments_μB": {"Y2": 0.04, "Y3": 0.03}, "spin_polarisation_at_fermi_level_percent": -9, "list_of_orders": [{"order": "parallel spins", "energy_meV_per_magnetic_atom": 0}, {"order": "no moments", "energy_meV_per_magnetic_atom": 4.1}]}, "structure": {"cell": {"a": 3.829, "b": 12.771, "c": 13.684}, "sites": [["Y", "4a", 0, 0, 0], ["Y", "4c", 0, 0.4457, 0.25], ["Y", "8f", 0, 0.2806, 0.6234], ["Pd", "4c", 0, 0.1095, 0.25], ["S", "8f", 0, 0.3616, 0.0614]], "relaxed_in": "r²SCAN", "starting_structure": "a guess, made by putting other elements into another crystal's structure, and relaxing or resizing it with learned potentials"}, "ground_state": {"method": "r²SCAN", "program": "dft", "energy_above_hull_meV_per_atom": 8}, "notes_on_the_results": {"notes": ["By their coarse meshes of k-points, the list's energies can be several meV off.", "The polarisation is averaged over about 0.1 eV, and is negative since it favours the minority spin.", "The magnetic order is undecided, since the lowest states are too close to rank with confidence. One of them has no moments, and the values are for another. The pairs that S bridges at over 140° are Y–S–Y at 5.53 Å (180°). DFT often gives a metal weak moments that the real one lacks, so this one's may not be real.", "This is the lowest state found from eight collinear starts. The list's distances and energies, per magnetic atom, are from rougher runs with fewer k-points, on the structure relaxed from parallel spins. With the two compared states relaxed and with the full k-points, the best other state lies 2.9 meV per magnetic atom higher. Most of the moment lies outside the spheres of the atoms that count as magnetic, so these energies aren't couplings between those atoms' spins. The atoms that count as magnetic here are 3/4 of the Y and all of the Pd."]}}